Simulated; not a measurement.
{"title": "Ordered monolayers of R–COOH (R = undec-10-enyl) on bare α-Al₂O₃(0001)", "method": "Plane-wave PAW DFT in VASP 6.6.1, at 0 K with no vibrations. rev-vdW-DF2 relaxed the structures, and r²SCAN+rVV10, optB88-vdW and BEEF-vdW are single points on those. The three vdW-DFs use VASP's recommended PAW datasets at 500 eV, and r²SCAN+rVV10 harder ones at 600 eV. The single points have real-space projectors, a dipole correction and on a metal a finer mesh of k-points than the relaxations. Smearing is Gaussian, of 0.15 eV on a metal and otherwise 0.03, and energies are extrapolated to none. At each density, rigid molecules with extended chains were packed from random starts, the learned potential PET-MAD-S with D3 relaxed and varied the best of those, and DFT relaxed the lowest few. The free molecule is the lowest of up to four conformers, with its chain extended. A second search on the potential began from the lowest arrangements of the heads and their protons that it had found with ethyl tails. Where a layer seemed to lie too high it had a further start, which was built from a like layer with another tail or on a like face, or came from a longer search on the potential.", "known_errors": "This kind of calculation missed our marks against measured monolayers, each of which was compared at its measured density, or else at the one with the lowest energy per molecule. For 33 layers the change of work function was off by 0.5 to 0.6 eV (69 to 87%, by the functional), mostly too negative, which is about as poor as guessing one value. Only 8 of those were measured from a clean face, and there rev-vdW-DF2 was off by 0.4 eV (56%). The tilts of 22 were off by 23° (109%), mostly too large. The thicknesses of 13 were off by 18%, and the densities of 18 by 19%, both mostly too small. The energies are unchecked. A second, harder search of 55 random layers found a packing over 0.1 eV lower for 3 of them, by up to 0.3 eV (16%). It moved their changes of work function, which depend strongly on the packing, by about 0.14 eV (12%) on average, and by up to 1.6 eV. Finer k-points moved 16 layers' energies by at most 0.02 eV (0.3% on average). The layer is a perfect crystal with at most three molecules in its cell, on a flat face. So small a cell can space the heads unevenly, which overstates a layer's crowding. A real layer has disordered chains, domains and pinholes, and may rebuild the face, as thiolates do on Cu, Ag and Au by binding adatoms. The search started from the stated form of the head, with acidic protons free to move, so another form may be lower. No barrier to forming the layer, or to its falling apart, was calculated. The energies leave out the entropy that a gas loses on binding, and any solvent, so they don't by themselves say which density forms. ", "face": {"name": "bare α-Al₂O₃(0001)", "made": "The slab was cut from the bulk crystal, with 4 Al–O₃–Al layers, of which the lowest is held. Its back is bare and relaxed. It keeps the lattice constants of r²SCAN+rVV10, and was relaxed again in each layer's own cell."}, "molecule": {"formula": "C₁₂H₂₂O₂", "smiles": "OC(=O)CCCCCCCCCC=C", "R": "undec-10-enyl"}, "equation": "R–COOH → RCOO* + H*", "notation": "* marks what is on the face, and a negative energy is downhill from the clean face and the gas. The H* is on one of the face's anions. A tilt is from the face's normal, and the thickness runs from the clean face's highest atom to each molecule's highest, both other than H, and is averaged over the cell's molecules. The change of work function is that of the vacuum level over the face, against that under the slab. It leaves out band bending.", "layers": [{"molecules_per_nm²": 5.11, "area_per_molecule_Å²": 19.6, "molecules_in_the_cell": 1, "k_points": "4×4", "energy_of_the_equation_per_molecule_eV": {"rev-vdW-DF2": -2.95, "r²SCAN+rVV10": -3.09, "optB88-vdW": -3.46, "BEEF-vdW": -2.51}, "energy_per_area_in_rev-vdW-DF2_eV_per_nm²": -15.1, "change_of_work_function_eV": {"rev-vdW-DF2": -0.04, "r²SCAN+rVV10": 0.05, "optB88-vdW": -0.03, "BEEF-vdW": 0.09}, "tilt_of_each_tail_degrees": [28], "thickness_Å": 15.0, "gauche_bonds_within_the_cell's_tails": 0, "each_molecule's_bonds_to_the_face_Å": ["O–Al 1.79"], "packings_relaxed_with_the_potential": 219, "DFT's_other_packings_above_it_eV_per_molecule": [0.08, 0.09]}, {"molecules_per_nm²": 3.41, "area_per_molecule_Å²": 29.3, "molecules_in_the_cell": 2, "k_points": "2×4", "energy_of_the_equation_per_molecule_eV": {"rev-vdW-DF2": -3.12, "r²SCAN+rVV10": -3.21, "optB88-vdW": -3.6, "BEEF-vdW": -2.93}, "energy_per_area_in_rev-vdW-DF2_eV_per_nm²": -10.6, "change_of_work_function_eV": {"rev-vdW-DF2": -0.63, "r²SCAN+rVV10": -0.6, "optB88-vdW": -0.63, "BEEF-vdW": -0.56}, "tilt_of_each_tail_degrees": [52, 52], "thickness_Å": 11.7, "gauche_bonds_within_the_cell's_tails": 0, "each_molecule's_bonds_to_the_face_Å": ["O–Al 1.86, O–Al 1.86", "O–Al 1.82"], "packings_relaxed_with_the_potential": 476, "DFT's_other_packings_above_it_eV_per_molecule": [0.04, 0.1, 0.13]}, {"molecules_per_nm²": 2.56, "area_per_molecule_Å²": 39.1, "molecules_in_the_cell": 1, "k_points": "2×4", "energy_of_the_equation_per_molecule_eV": {"rev-vdW-DF2": -2.95, "r²SCAN+rVV10": -2.98, "optB88-vdW": -3.44, "BEEF-vdW": -2.82}, "energy_per_area_in_rev-vdW-DF2_eV_per_nm²": -7.5, "change_of_work_function_eV": {"rev-vdW-DF2": -1.07, "r²SCAN+rVV10": -1.06, "optB88-vdW": -1.07, "BEEF-vdW": -1.02}, "tilt_of_each_tail_degrees": [62], "thickness_Å": 9.1, "gauche_bonds_within_the_cell's_tails": 0, "each_molecule's_bonds_to_the_face_Å": ["O–Al 1.87, O–Al 1.91"], "packings_relaxed_with_the_potential": 240, "DFT's_other_packings_above_it_eV_per_molecule": [0.1, 0.11, 0.18]}], "between_the_densities": {"molecules_per_nm²_with_the_lowest_energy_per_molecule": {"rev-vdW-DF2": 3.41, "r²SCAN+rVV10": 3.41, "optB88-vdW": 3.41, "BEEF-vdW": 3.41}, "one_density_is_within_0.05_eV_of_the_lowest_in_every_method": true, "energy_of_each_added_molecule_eV": {"from 2.56 to 3.41 per nm²": {"rev-vdW-DF2": -3.6, "r²SCAN+rVV10": -3.9, "optB88-vdW": -4.1, "BEEF-vdW": -3.2}, "from 3.41 to 5.11 per nm²": {"rev-vdW-DF2": -2.6, "r²SCAN+rVV10": -2.8, "optB88-vdW": -3.2, "BEEF-vdW": -1.7}}, "note": "An added molecule's energy is a small difference between two layers, which magnifies their errors several times."}, "structure_of_one_layer": {"molecules_per_nm²": 5.11, "cell_Å": [[4.491, -1.556, 0.0], [-0.898, 4.668, 0.0], [0.0, 0.0, 42.0]], "atoms_Å": ["Al 0.00 0.00 1.00 held", "O 2.92 -0.97 1.14 held", "O 3.87 1.45 1.14 held", "O 1.30 1.07 1.14 held", "Al 0.90 2.59 2.00 held", "Al 2.69 0.52 2.30", "O 0.61 4.04 3.29", "O -0.22 1.62 3.30", "O 2.30 2.11 3.31", "Al 0.01 0.00 4.18", "Al 0.90 2.59 4.64", "O -0.61 3.24 5.52", "O 1.11 0.94 5.51", "O 2.18 3.62 5.49", "Al 2.71 0.55 6.44", "Al -0.08 0.00 6.78", "O 2.38 1.99 7.60", "O 1.46 -0.45 7.83", "O 4.05 -0.03 7.64", "Al 0.85 2.48 8.28", "O 0.97 2.44 10.06", "C 1.78 1.60 10.64", "O 2.12 0.51 10.13", "C 2.33 2.03 11.98", "C 2.93 0.90 12.80", "C 3.46 1.37 14.16", "C 4.03 0.24 15.00", "C 4.55 0.70 16.37", "C 5.10 -0.44 17.22", "C 5.60 0.01 18.60", "C 6.09 -1.13 19.47", "C 6.53 -0.68 20.87", "C 6.96 -1.82 21.74", "C 6.33 -2.22 22.85", "H 1.53 2.56 12.53", "H 3.09 2.80 11.75", "H 3.74 0.43 12.22", "H 2.17 0.12 12.95", "H 4.24 2.14 14.00", "H 2.65 1.87 14.72", "H 3.25 -0.53 15.15", "H 4.85 -0.26 14.45", "H 3.73 1.20 16.92", "H 5.33 1.46 16.23", "H 5.93 -0.94 16.68", "H 4.32 -1.21 17.36", "H 4.78 0.55 19.12", "H 6.41 0.76 18.47", "H 6.93 -1.66 18.97", "H 5.28 -1.88 19.58", "H 5.71 -0.13 21.36", "H 7.37 0.03 20.77", "H 7.84 -2.38 21.40", "H 5.45 -1.69 23.23", "H 6.67 -3.08 23.43", "H 1.69 0.06 8.71"]}, "run_times": ["rev-vdW-DF2 relaxation of a molecule in VASP, with the learned potential PET-MAD-S choosing the steps, 4 runs (36 atoms): 355 to 685 s each on 32 vCPUs (AMD EPYC, Intel Xeon).", "single points of a molecule in VASP, in rev-vdW-DF2, optB88-vdW, BEEF-vdW (36 atoms): 365 s on 32 vCPUs (AMD EPYC).", "single points of a molecule in VASP, in r²SCAN+rVV10 (36 atoms): 386 s on 32 vCPUs (AMD EPYC).", "search over packings with the learned potential PET-MAD-S and D3, 13 runs (31 to 76 atoms): 130 to 708 s each on 16 vCPUs (AMD EPYC, Intel Xeon).", "rev-vdW-DF2 relaxation in VASP, with the learned potential PET-MAD-S choosing the steps, 14 runs (56 to 132 atoms): 509 to 1,711 s each on 32 vCPUs (AMD EPYC, Intel Xeon).", "rev-vdW-DF2 relaxation in VASP, with the learned potential PET-MAD-S choosing the steps, 4 runs (20 to 40 atoms): 443 to 966 s each on 16 vCPUs (AMD EPYC).", "single points in VASP, in rev-vdW-DF2, optB88-vdW, BEEF-vdW, 4 runs (56 to 132 atoms): 513 to 1,250 s each on 32 vCPUs (AMD EPYC).", "single points in VASP, in r²SCAN+rVV10, 6 runs (20 to 132 atoms): 375 to 1,489 s each on 32 vCPUs (AMD EPYC, Intel Xeon).", "single points in VASP, in rev-vdW-DF2, with spin, 3 runs (56 to 132 atoms): 274 to 755 s each on 32 vCPUs (AMD EPYC, Intel Xeon).", "single points in VASP, in rev-vdW-DF2, optB88-vdW, BEEF-vdW, 2 runs (20 to 40 atoms): 427 to 728 s each on 16 vCPUs (AMD EPYC).", "search over packings with the learned potential PET-MAD-S and D3, 6 runs (82 to 132 atoms): 853 to 1,250 s each on 32 vCPUs (AMD EPYC, Intel Xeon)."]}